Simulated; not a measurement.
{"formula": "FrK2Au3Sb2", "space_group": "R-3m", "property": "band gap", "method": {"name": "HSE06, without phonons or spin–orbit coupling, but for the values that name the coupling", "program": "dft", "known_error": "In our tests on 150 semiconductors to which it gave 1 to 4 eV, HSE06 missed the measured gap by 0.3 eV on average, and was up to about 1 eV too narrow in ionic ones."}, "notes": ["The change that spin–orbit coupling makes to the gap is from HSE06 made self-consistent with it.", "In our tests on 16 gaps under 4 eV, HSE06 with the coupling was 0.2 eV narrower than measured on average, and it can be 1 eV narrower in an ionic crystal.", "Coordinates of k are in the reciprocal axes of the conventional cell.", "The remaining notes are on the crystal's structure and ground state.", "Nearly all the compounds of Fr from which the hull is built are copies of like elements' compounds, so a missing competing phase is likelier than usual."], "structure": {"cell": {"a": 6.34, "c": 21.789}, "sites": [["Fr", "3a", 0, 0, 0], ["K", "6c", 0, 0, 0.4205], ["Au", "9d", 0.5, 0, 0.5], ["Sb", "6c", 0, 0, 0.2557]], "relaxed_in": "r²SCAN+rVV10", "starting_structure": "a guess, made by putting other elements into another crystal's structure, with its cell estimated from like compounds, by learned potentials and a fit to DFT's volumes"}, "values": {"band_gap_eV": 1.31, "gap_type": "indirect", "valence_top_at": "zone-boundary point k = (0, 0.5, 1)", "conduction_bottom_at": "zone-boundary point k = (0, 0, 1.5)", "least_direct_gap_eV": 1.44, "least_direct_gap_at": "zone-boundary point k = (0, 0.5, 1)", "band_gap_with_spin_orbit_eV": 1.24, "gap_type_with_spin_orbit": "direct, or nearly so", "least_direct_gap_with_spin_orbit_eV": 1.24}, "ground_state": {"method": "r²SCAN+rVV10", "program": "dft", "energy_above_hull_meV_per_atom": 0, "band_gap_eV": 1.08, "band_gap_with_spin_orbit_eV": 0.98, "magnetic_order": "none"}, "run_times": {"this_property": ["HSE06 single point with band energies (8 atoms, 108 k-points, bands at 3 k-points): 32 s on 32 vCPUs (AMD EPYC).", "HSE06 single point with band energies (8 atoms, 16 k-points, bands at 1 k-point): 9 s on 16 vCPUs (AMD EPYC).", "HSE06+SOC single point with band energies (8 atoms, 16 k-points, bands at 1 k-point): 2.4 min on 32 vCPUs (AMD EPYC).", "Together these used 97 vCPU-minutes."]}}